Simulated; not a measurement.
{"property": "nucleation of a metal on a surface: a small cluster, flat against heaped", "metal": "Ti", "atoms": 3, "substrate": "a free monolayer of MoS₂, with one top S in 16 missing", "series": ["Ti clusters on a free monolayer of MoS₂, with one top S in 16 missing, by the number of atoms", "Clusters of 3 atoms on a free monolayer of MoS₂, with one top S in 16 missing, by the metal", "Clusters of 3 Ti atoms, by the substrate"], "slab": "The sheet has the bulk crystal's lattice, and one atom is held so that it can't drift. Its cell has 47 atoms.", "method": "Plane-wave PAW DFT, with a dipole correction, a 2×2 k-mesh and 0.03 eV of Gaussian smearing, from which the energies are extrapolated to none. r²SCAN+rVV10 (cutoff 450 eV) chose the structures. PBEsol (420 eV) and rev-vdW-DF2 (420 eV) relaxed those again wherever they give a value, with no wider search. All are on r²SCAN+rVV10's lattice. In the DFT code each final energy had a search for lower electronic states with collinear spins, which doesn't try every magnetic order. There is no spin–orbit, zero-point or thermal term, and no vibrations were calculated. The free atom is in each method's lowest state, which needn't be the real atom's.", "search": "The learned potentials PET-MAD-S v1.6.0 and PET-OMat-S v1.0.0 (with D3) and a third one relaxed 370 random, grown and altered starts, and any that split or came within 4.3 Å of its periodic image was dropped. r²SCAN+rVV10 at 450 eV on a 1×1 k-mesh shifted off Γ began to relax 17 of their low structures, and went on with 12, of which 5 had the full settings. A potential also chose some of the relaxations' steps, but every structure here ends on DFT's own forces (at most 0.06 eV/Å, or 0.08 in the other relaxed methods).", "definitions": "A cluster is heaped if an atom sits on top of others, or stands over 1.2 Å above one and clearly further from the slab, so an upright one counts. Any other is called flat, and can be tilted, puckered or even three-dimensional. Either may be a saddle. One under which a bond of the slab has parted counts apart, as reacted. Reactions, alloying and defects weren't searched for. But for their difference, the energies are of the lower of flat and heaped, and a positive binding is a gain.", "known_errors": "This method missed our own marks against measurements. In r²SCAN+rVV10, dimers' binding on metals had a median error of 47% (0.09 eV; always guessing the measured median gives 34%), too strong in 6 of 14, with the right sign in 10 of 11 changes over 0.1 eV. Lone atoms' binding, nearly all on metals, had a median error of 26% (0.53 eV; always guessing the measured median gives 15%), too strong in 21 of 26, with the right sign in 48 of 62 changes over 0.1 eV. Whether the flat cluster of six is the lower gave the observed wetting in 50 of 59 pairs, and wrongly said 'wets' in 9 and 'does not wet' in 0, while guessing that metals alone are wetted gets 50. No nitride, silica or passivated face was among these. A search of twice the effort from another seed, on 25 random pairs of this sort, ended over 0.1 eV lower for 8 of 129 structures and as much higher for 1 (by at most 1.2 eV, or 11% of that one's binding against free atoms). It found 6 forms that the first hadn't, and missed 3. With a denser mesh (and a metal one layer thicker) or a wider sheet, the binding per atom of 12 clusters of four against free atoms moved by at most 0.09 eV (2%). Heaped less flat moved by at most 0.11 eV (10% of its mean size), but for one case whose new search missed the lowest heap, by 2.0 eV.", "doubts": ["The lone adatom sits in the cell's one vacancy, so a binding against lone adatoms or smaller clusters sets one cluster on one vacancy against parts that each have their own. It's far weaker than the binding of an atom that arrives over the perfect sheet, and a negative value doesn't mean that the atoms repel.", "Some of these results are doubtful; see the notes after them."], "note": "Its flat form's atoms differ in height by 1.1 Å, so that form isn't a level layer.", "energies_eV": {"heaped less flat, for the whole cluster (positive if flat is lower)": {"r²SCAN+rVV10": 3.32, "rev-vdW-DF2": 3.05}, "binding per atom, against lone adatoms": {"r²SCAN+rVV10": -1.29, "PBEsol": -1.29, "rev-vdW-DF2": -1.32}, "binding of the last atom, against a lone adatom": {"r²SCAN+rVV10": -1.72, "PBEsol": -1.66, "rev-vdW-DF2": -1.78}, "energy per atom over the bulk metal": {"r²SCAN+rVV10": 1.0, "PBEsol": 1.17, "rev-vdW-DF2": 1.15}, "binding per atom, against free atoms": {"r²SCAN+rVV10": 3.88, "PBEsol": 4.66, "rev-vdW-DF2": 4.23}}, "agreement_on_the_sign": {"heaped less flat, for the whole cluster (positive if flat is lower)": "all 2 methods agree", "binding per atom, against lone adatoms": "all 3 methods agree"}, "changes_of_form": ["In PBEsol the heaped cluster reacted with the surface.", "Of the heaped structures that r²SCAN+rVV10 followed, 3 became flat. So the one that is given may be barely stable, or a saddle."], "structures_in_r²SCAN+rVV10": {"surface_cell_ang": [[12.69, 0.0], [-6.35, 10.99]], "flat": {"shape": "planar", "raised_atoms": 0, "distances_between_neighbours_ang": [2.47, 2.47, 2.77], "each_atom's_nearest_in_the_slab_ang": ["S 2.35, S 2.50", "S 2.56, S 2.57, Mo 2.58", "S 2.35, S 2.51"], "heights_over_the_clean_slab's_highest_atom_but_H_ang": [1.49, 0.44, 1.49], "largest_move_of_a_slab_atom_but_H_ang": 0.26, "bader_charge_e": 2.19, "atoms'_Hirshfeld_moments_muB": [1.9, 1.1, 1.9], "moment_of_the_cell_muB": 6.0, "highest_filled_and_lowest_empty_level_on_the_mesh_from_the_vacuum_eV": [-3.84, -3.42], "binding_within_the_cluster_lifted_off_and_frozen_eV": 3.45, "binding_of_that_frozen_cluster_to_the_slab_eV": 8.18, "distance_to_its_periodic_image_ang": 9.9, "atoms_from_its_middle_ang": ["Ti 1.39 0.59 0.35", "Ti 0.00 -1.17 -0.70", "Ti -1.39 0.58 0.35"], "nearest_slab_atoms_ang": ["S 1.58 2.35 -1.19", "S -1.59 2.35 -1.19", "S 3.10 -0.45 -1.15", "S -3.11 -0.45 -1.15", "S 1.54 -3.14 -1.28", "S -1.55 -3.14 -1.28", "Mo -0.01 -2.34 -2.99", "Mo 1.55 0.46 -2.74", "Mo -1.56 0.45 -2.74"]}, "heaped": {"shape": "planar", "raised_atoms": 1, "distances_between_neighbours_ang": [2.56, 2.75, 3.34], "each_atom's_nearest_in_the_slab_ang": ["S 3.53", "S 2.31, S 2.50, S 2.55", "S 2.22, S 2.30, S 2.40"], "heights_over_the_clean_slab's_highest_atom_but_H_ang": [3.31, 1.58, 1.29], "largest_move_of_a_slab_atom_but_H_ang": 0.15, "bader_charge_e": 2.08, "atoms'_Hirshfeld_moments_muB": [2.2, 2.0, -0.9], "moment_of_the_cell_muB": 2.0, "highest_filled_and_lowest_empty_level_on_the_mesh_from_the_vacuum_eV": [-3.75, -3.44], "binding_within_the_cluster_lifted_off_and_frozen_eV": 3.03, "binding_of_that_frozen_cluster_to_the_slab_eV": 5.28, "distance_to_its_periodic_image_ang": 9.9, "atoms_from_its_middle_ang": ["Ti -0.58 0.00 1.25", "Ti 0.33 -1.66 -0.48", "Ti 0.26 1.66 -0.77"], "nearest_slab_atoms_ang": ["S 0.38 -0.07 -2.15", "S -1.28 2.84 -2.01", "S 1.99 2.80 -1.98", "S -1.25 -2.80 -2.05", "S 1.98 -2.81 -2.04", "Mo 0.37 -1.93 -3.66", "Mo -1.24 0.88 -3.64"]}}, "lone_adatom": {"binding_against_the_free_atom_eV": {"r²SCAN+rVV10": 5.17, "PBEsol": 5.94, "rev-vdW-DF2": 5.55}, "in_r²SCAN+rVV10": {"each_atom's_nearest_in_the_slab_ang": ["Mo 2.54, Mo 2.54, S 2.65, S 2.65, Mo 2.86"], "heights_over_the_clean_slab's_highest_atom_but_H_ang": [0.22], "largest_move_of_a_slab_atom_but_H_ang": 0.19, "bader_charge_e": 1.2, "atoms'_Hirshfeld_moments_muB": [0.0], "moment_of_the_cell_muB": 0.0, "highest_filled_and_lowest_empty_level_on_the_mesh_from_the_vacuum_eV": [-5.27, -3.99]}}, "free_atom's_unpaired_electrons": {"r²SCAN+rVV10": 4.0, "PBEsol": 4.0, "rev-vdW-DF2": 3.5, "HSE06+D3(BJ)": 2.0}, "bulk_metal_cohesive_energy_eV": {"r²SCAN+rVV10": 4.87, "PBEsol": 5.82, "rev-vdW-DF2": 5.38}, "clean_slab_in_r²SCAN+rVV10": {"band_edges_from_the_vacuum_on_a_3x3_mesh_through_Gamma_eV": [-6.02, -4.85]}, "other_runs": "Those of the lone adatom, the clean slab and the other references are in this pair's record of two atoms, and each smaller cluster's in its own.", "notes_on_the_results": {"doubts": ["Only the flat cluster has an atom in the vacancy, so heaped less flat is largely the vacancy's binding, and not a preference of shape.", "With 2 Ti a reacted structure lies lower in r²SCAN+rVV10, so the intact ones that the energies use are only metastable.", "The program questioned the state or energy of the flat cluster in r²SCAN+rVV10 (unconfirmed_state)."]}, "run_times": ["relaxations with a learned potential, and not DFT, 4 runs (50 atoms): 1 to 15 s each on one shared H100.", "search for a cluster's structures on the learned potential PET-MAD-S v1.6.0 (50 atoms): 201 s on 8 vCPUs (AMD EPYC).", "search for a cluster's structures on the learned potential PET-OMat-S v1.0.0 (50 atoms): 184 s on 8 vCPUs (AMD EPYC).", "r²SCAN+rVV10 points of a first look at a cluster, in the DFT code, 10 runs (50 atoms): 81 to 576 s each on 8 vCPUs (AMD EPYC, Intel Xeon).", "r²SCAN+rVV10 points of a first look at a cluster (first steps chosen on PET-MAD-S v1.6.0, corrected to them), in the DFT code, 3 runs (50 atoms): 133 to 293 s each on 8 vCPUs (AMD EPYC, Intel Xeon).", "r²SCAN+rVV10 points of a first look at a cluster (first steps chosen on PET-OMat-S v1.0.0, corrected to them), in the DFT code, 4 runs (50 atoms): 91 to 219 s each on 8 vCPUs (AMD EPYC, Intel Xeon).", "r²SCAN+rVV10 points that relax a cluster (first steps chosen on PET-OMat-S v1.0.0, corrected to them), in the DFT code, 3 runs (50 atoms): 55 to 1,650 s each on 8 vCPUs (AMD EPYC, AMD EPYC 9755, Intel Xeon).", "r²SCAN+rVV10 points that relax a cluster, in the DFT code, 7 runs (50 atoms): 110 to 1,310 s each on 8 vCPUs (AMD EPYC, Intel Xeon).", "r²SCAN+rVV10 points that relax a cluster (first steps chosen on PET-MAD-S v1.6.0, corrected to them), in the DFT code, 2 runs (50 atoms): 120 to 967 s each on 8 vCPUs (AMD EPYC, AMD EPYC 9755).", "r²SCAN+rVV10 points that relax a cluster, with the search for lower states, in the DFT code, 4 runs (50 atoms): 491 to 2,316 s each on 16 vCPUs (AMD EPYC, Intel Xeon).", "r²SCAN+rVV10 points that relax a cluster, with the search for lower states (first steps chosen on PET-MAD-S v1.6.0, corrected to them), in the DFT code (50 atoms): 784 s on 16 vCPUs (Intel Xeon 6975P-C).", "r²SCAN+rVV10 points that relax a cluster, with the search for lower states (first steps chosen on PET-OMat-S v1.0.0, corrected to them), in the DFT code (50 atoms): 2,888 s on 16 vCPUs (Intel Xeon).", "PBEsol points that relax a cluster, with the search for lower states (first steps chosen on PET-OMat-S v1.0.0, corrected to them), in the DFT code (50 atoms): 583 s on 16 vCPUs (Intel Xeon).", "rev-vdW-DF2 points that relax a cluster, with the search for lower states (first steps chosen on PET-OMat-S v1.0.0, corrected to them), in the DFT code (50 atoms): 531 s on 16 vCPUs (Intel Xeon).", "r²SCAN+rVV10 single points of a cluster lifted off its slab, with the search for lower states, in the DFT code, 2 runs (3 atoms): 575 to 1,268 s each on 8 vCPUs (AMD EPYC 9755).", "PBEsol points that relax a cluster, with the search for lower states, in the DFT code, 3 runs (50 atoms): 342 to 1,108 s each on 16 vCPUs (AMD EPYC 9R45, Intel Xeon).", "rev-vdW-DF2 points that relax a cluster, with the search for lower states, in the DFT code (50 atoms): 301 s on 16 vCPUs (AMD EPYC)."]}